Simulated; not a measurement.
{"formula": "Mo3ReBe8", "space_group": "P3m1", "property": "plasma frequency and Fermi velocity", "method": {"name": "r²SCAN", "program": "The DFT code and BoltzTraP2 26.3.1", "known_error": "In our tests on 28 metals, its plasma frequencies missed the measured ones by 13% in the median and were mostly too high, most of all in the magnets Fe and FeSn, at 1.7 and 2.6 times the measured."}, "notes": ["BoltzTraP2 interpolated the bands from 523 irreducible k-points. The sums over the Fermi surface are at 300 K, without spin–orbit coupling. The plasma frequency is Drude's, unscreened. All electrons are taken to have one mean free path λ, which isn't calculated. Correlations that make electrons heavier are left out."], "structure": {"cell": {"a": 4.408, "c": 7.259}, "sites": [["Mo", "1a", 0, 0, 0], ["Mo", "1a", 0, 0, 0.3763], ["Mo", "1b", "1/3", "2/3", 0.5032], ["Re", "1b", "1/3", "2/3", 0.8769], ["Be", "1c", "2/3", "1/3", 0.4401], ["Be", "1c", "2/3", "1/3", 0.9389], ["Be", "3d", 0.4969, 0.5031, 0.1877], ["Be", "3d", 0.8362, 0.1638, 0.6914]], "relaxed_in": "r²SCAN", "starting_structure": "a guess, made by putting other elements into another crystal's structure, and relaxing or resizing it with learned potentials"}, "values": {"plasma_frequency_eV": 3.99, "rms_fermi_velocity_1e5_m_per_s": 5.35, "resistivity_times_mean_free_path_1e-16_ohm_m2": 18.1, "lowest_plasma_frequency_eV": 3.73, "highest_plasma_frequency_eV": 4.47, "resistivity_times_mean_free_path_along_best_axis_1e-16_ohm_m2": 15.5, "resistivity_times_mean_free_path_along_worst_axis_1e-16_ohm_m2": 19.8}, "ground_state": {"method": "r²SCAN", "program": "dft", "energy_above_hull_meV_per_atom": 0, "magnetic_order": "none"}, "notes_on_the_results": {"notes": ["The plasma frequency is 3.73 eV in the ab plane and 4.47 along c, with a root mean square of 3.99. On their own k-mesh, these sums have 0.22 states per eV and atom at the Fermi level.", "The resistivity times λ is 19.8 × 10⁻¹⁶ Ω m² in the ab plane and 15.5 along c, with a harmonic mean of 18.1."]}, "run_times": {"this_property": ["r²SCAN single point with band energies (12 atoms, 450 k-points, bands at 82 k-points): 11 s on 4 vCPUs (AMD EPYC).", "r²SCAN single point with band energies, 4 runs (12 atoms, 450 k-points): from 7 s (bands at 211 k-points) to 11 s (bands at 523 k-points) on 16 vCPUs (AMD EPYC), summing to 34 s.", "BoltzTraP2, band interpolation and Boltzmann transport, 3 runs (12 atoms, 4 bands): from 6 s (82 irreducible k-points) to 8 s (523 irreducible k-points) on 4 vCPUs (AMD EPYC), summing to 22 s.", "Together these used 11 vCPU-minutes."]}}